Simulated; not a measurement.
{"formula": "Fr2DyAgCl6", "space_group": "Fm-3m", "property": "orbital make-up of the electronic states", "method": {"name": "r²SCAN+rVV10, with Löwdin's projections of the states", "program": "our DFT code", "known_error": "In our tests on 61 crystals, our DFT code and VASP agreed within 0.05 eV on a centre and 1 point on a share nine times in ten, but another choice of orbitals often changes a share by 10 to 60% of itself, and typically moves a centre by 0.1 eV, or by 0.3 for an early metal's d and 0.7 for a metal's p."}, "notes": ["Our DFT code projects the states on free atoms' orbitals, made orthogonal by Löwdin's method, and our own script averages over energy, so counts and shares are approximate.", "A shell's centre is the mean energy of the middle 80% of its filled states, over all its element's atoms, and its marks are the means around their 10% and 90% points. Its count includes its share of the bonds, so a formally empty shell has one too.", "Energies are from the valence-band top, and states are counted down to −12 eV, or −17 for Dy 5d and Cl 3p. A shell may have gaps between its marks, so its centre is a mean and needn't be a level. Weight in a distant band can pull a mark far out, and the centre too.", "The shares of the highest filled and the lowest empty state are means over any states that are degenerate with them. Those within 0.3 eV can differ, since a flatter band nearby can outweigh that state.", "The d shell of Dy is wide enough to take in part of the neighbours' states, so its weight in the filled states can be too high.", "The values leave out spin–orbit coupling.", "The remaining notes are on the crystal's structure and ground state.", "Nearly all the compounds of Fr from which the hull is built are copies of like elements' compounds, so a missing competing phase is likelier than usual.", "Dy is calculated as trivalent, with its 4f electrons held in the core, so their moment and levels are left out. Its PAW file is pslibrary's, regenerated with an added f projector that was set by agreement with VASP.", "r²SCAN+rVV10 puts Cu's and Ag's filled d levels too high, so such a compound's gap is typically 1 to 2 eV too narrow, and can close.", "The ground state's values with spin–orbit coupling are our DFT code's without it, plus the changes that VASP finds in r²SCAN, since our DFT code can't add it with our PAW files that hold 4f electrons in the core."], "caution": "Some of these results are doubtful; see the notes after them.", "structure": {"cell": {"a": 10.666}, "sites": [["Fr", "8c", 0.25, 0.25, 0.25], ["Ag", "4a", 0, 0, 0], ["Dy", "4b", 0.5, 0.5, 0.5], ["Cl", "24e", 0.2545, 0, 0]], "relaxed_in": "r²SCAN+rVV10", "starting_structure": "a guess, made by putting other elements into another crystal's structure, with its cell estimated from like compounds, by learned potentials and a fit to DFT's volumes"}, "values": {"filled_shells": {"Ag 4d": {"electrons_per_atom": 9.9, "centre_eV": -1.46, "lower_mark_eV": -3.2, "upper_mark_eV": -0.2}, "Dy 5d": {"electrons_per_atom": 1.7, "centre_eV": null, "lower_mark_eV": null, "upper_mark_eV": -1.5}, "Cl 3p": {"electrons_per_atom": 5.6, "centre_eV": -2.21, "lower_mark_eV": -3.6, "upper_mark_eV": -1.1}}, "shares_within_0.3_eV_of_the_valence_band_top_percent": {"Ag 4d": 56, "Cl 3p": 39, "Dy 5d": 2, "the rest": 3}, "shares_within_0.3_eV_of_the_conduction_band_bottom_percent": {"Dy 5d": 13, "Cl 3p": 3, "the rest": 84}, "shares_of_the_highest_filled_state_percent": {"Ag 4d": 53, "Cl 3p": 45, "the rest": 2}, "shares_of_the_lowest_empty_state_percent": {"Cl 3p": 1, "the rest": 99}}, "ground_state": {"method": "r²SCAN+rVV10", "program": "our DFT code", "energy_above_hull_meV_per_atom": 0, "magnetic_order_without_4f_moments": "none"}, "notes_on_the_results": {"notes": ["Part of Dy 5d lies far down, among the s bands, which pull its lower mark down to −14.4 eV, and can pull its centre too, which comes out at −4.53 eV, so neither is given as a value.", "The rest of the states lies in shells that aren't named, such as most elements' outer s, or in no orbital, as between the atoms. At the conduction-band bottom it is so large that the named shells are a poor description. Most metals' empty p shells aren't projected on, so their neighbours' counts and shares take in part of that weight."]}, "run_times": {"this_property": ["Our DFT code, r²SCAN+rVV10 single point with density of states (10 atoms, 4×4×4 k-mesh, 9×9×9 k-mesh for the density of states): 12 s on 16 vCPUs (Intel Xeon)."]}}